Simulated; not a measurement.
{"property": "nucleation of a metal on a surface: a small cluster, flat against heaped", "metal": "Cu", "atoms": 4, "substrate": "α-cristobalite SiO₂(101) with 4.9 F per nm²", "series": ["Cu clusters on α-cristobalite SiO₂(101) with 4.9 F per nm², by the number of atoms", "Clusters of 4 atoms on α-cristobalite SiO₂(101) with 4.9 F per nm², by the metal", "Clusters of 4 Cu atoms, by the substrate"], "slab": "The slab was cut from the bulk crystal, with two sheets of tetrahedra. Its lowest layers are held at the bulk's places, and their cut bonds are capped with H. Its top was annealed with the learned potential PET-MAD-S 1.6, and r²SCAN+rVV10 then chose among several forms. Its cell has 104 atoms.", "method": "Plane-wave PAW DFT, with a dipole correction, a 2×2 k-mesh and 0.03 eV of Gaussian smearing, from which the energies are extrapolated to none. r²SCAN+rVV10 (cutoff 570 eV) chose the structures. PBEsol (510 eV) and rev-vdW-DF2 (510 eV) relaxed those again wherever they give a value, with no wider search. All are on r²SCAN+rVV10's lattice. HSE06+D3(BJ) (510 eV) gives single points on r²SCAN+rVV10's structures. In the DFT code each final energy had a search for lower electronic states with collinear spins, which doesn't try every magnetic order. There is no spin–orbit, zero-point or thermal term, and no vibrations were calculated. The free atom is in each method's lowest state, which needn't be the real atom's.", "search": "The learned potentials PET-MAD-S v1.6.0 and PET-OMat-S v1.0.0 (with D3) and a third one relaxed 450 random, grown and altered starts, and any that split or came within 4.3 Å of its periodic image was dropped. r²SCAN+rVV10 at 450 eV on a 1×1 k-mesh shifted off Γ began to relax 16 of their low structures, and went on with 8, of which 4 had the full settings. A potential also chose some of the relaxations' steps, but every structure here ends on DFT's own forces (at most 0.06 eV/Å, or 0.08 in the other relaxed methods).", "definitions": "A cluster is heaped if an atom sits on top of others, or stands over 1.2 Å above one and clearly further from the slab, so an upright one counts. Any other is called flat, and can be tilted, puckered or even three-dimensional. Either may be a saddle. One under which a bond of the slab has parted counts apart, as reacted. Reactions, alloying and defects weren't searched for. But for their difference, the energies are of the lower of flat and heaped, and a positive binding is a gain.", "known_errors": "This method missed our own marks against measurements. In r²SCAN+rVV10, dimers' binding on metals had a median error of 47% (0.09 eV; always guessing the measured median gives 34%), too strong in 6 of 14, with the right sign in 10 of 11 changes over 0.1 eV. Lone atoms' binding, nearly all on metals, had a median error of 26% (0.53 eV; always guessing the measured median gives 15%), too strong in 21 of 26, with the right sign in 48 of 62 changes over 0.1 eV. Whether the flat cluster of six is the lower gave the observed wetting in 50 of 59 pairs, and wrongly said 'wets' in 9 and 'does not wet' in 0, while guessing that metals alone are wetted gets 50. No nitride, silica or passivated face was among these. A search of twice the effort from another seed, on 25 random pairs of this sort, ended over 0.1 eV lower for 8 of 129 structures and as much higher for 1 (by at most 1.2 eV, or 11% of that one's binding against free atoms). It found 6 forms that the first hadn't, and missed 3. With a denser mesh (and a metal one layer thicker) or a wider sheet, the binding per atom of 12 clusters of four against free atoms moved by at most 0.09 eV (2%). Heaped less flat moved by at most 0.11 eV (10% of its mean size), but for one case whose new search missed the lowest heap, by 2.0 eV.", "energies_eV": {"heaped less flat, for the whole cluster (positive if flat is lower)": {"r²SCAN+rVV10": -0.08, "PBEsol": -0.15, "rev-vdW-DF2": -0.09, "HSE06+D3(BJ)": -0.06}, "binding per atom, against lone adatoms": {"r²SCAN+rVV10": 1.69, "PBEsol": 1.81, "rev-vdW-DF2": 1.55, "HSE06+D3(BJ)": 1.33}, "binding of the last atom, against a lone adatom": {"r²SCAN+rVV10": 2.67, "PBEsol": 2.83, "rev-vdW-DF2": 2.5}, "energy per atom over the bulk metal": {"r²SCAN+rVV10": 2.22, "PBEsol": 2.18, "rev-vdW-DF2": 1.91}, "binding per atom, against free atoms": {"r²SCAN+rVV10": 1.92, "PBEsol": 1.89, "rev-vdW-DF2": 1.69, "HSE06+D3(BJ)": 1.55}, "binding against two clusters, of 2 and 2 atoms": {"r²SCAN+rVV10": 1.82, "PBEsol": 1.87, "rev-vdW-DF2": 1.57, "HSE06+D3(BJ)": 1.47}}, "agreement_on_the_sign": {"heaped less flat, for the whole cluster (positive if flat is lower)": "all 4 methods agree", "binding per atom, against lone adatoms": "all 4 methods agree"}, "structures_in_r²SCAN+rVV10": {"surface_cell_ang": [[12.86, 0.0], [-2.05, 12.69]], "flat": {"shape": "planar", "raised_atoms": 0, "distances_between_neighbours_ang": [2.23, 2.33, 2.33, 2.33, 2.34], "each_atom's_nearest_in_the_slab_ang": ["F 2.24", "F 2.52", "F 3.14, O 3.51, O 3.54", "F 3.01, O 3.20, Si 3.37"], "heights_over_the_clean_slab's_highest_atom_but_H_ang": [0.99, 1.37, 1.45, 1.12], "largest_move_of_a_slab_atom_but_H_ang": 0.09, "bader_charge_e": 0.12, "atoms'_Hirshfeld_moments_muB": [0.0, 0.0, 0.0, 0.0], "moment_of_the_cell_muB": 0.0, "highest_filled_and_lowest_empty_level_on_the_mesh_from_the_vacuum_eV": [-4.61, -3.06], "binding_within_the_cluster_lifted_off_and_frozen_eV": 6.78, "binding_of_that_frozen_cluster_to_the_slab_eV": 0.81, "distance_to_its_periodic_image_ang": 9.0, "atoms_from_its_middle_ang": ["Cu 1.00 0.44 -0.24", "Cu -1.01 -0.44 0.14", "Cu -0.79 1.88 0.21", "Cu 0.80 -1.88 -0.11"], "nearest_slab_atoms_ang": ["F 2.58 1.12 -1.67", "F -2.93 -1.40 -1.18", "O -1.50 0.06 -2.70", "F 0.74 -4.68 -1.23", "F -1.19 4.32 -1.72", "O 2.27 -3.16 -2.65", "Si 2.50 0.53 -3.16", "O 0.99 0.19 -3.57", "Si -2.78 -0.89 -2.67", "Si 0.95 -4.07 -2.66"]}, "heaped": {"shape": "planar", "raised_atoms": 1, "distances_between_neighbours_ang": [2.22, 2.32, 2.32, 2.35, 2.36], "each_atom's_nearest_in_the_slab_ang": ["O 3.23", "F 3.28", "O 2.07", "F 2.90"], "heights_over_the_clean_slab's_highest_atom_but_H_ang": [1.08, 2.15, 0.42, 1.5], "largest_move_of_a_slab_atom_but_H_ang": 0.13, "bader_charge_e": 0.1, "atoms'_Hirshfeld_moments_muB": [0.0, 0.0, 0.0, 0.0], "moment_of_the_cell_muB": 0.0, "highest_filled_and_lowest_empty_level_on_the_mesh_from_the_vacuum_eV": [-4.56, -2.97], "binding_within_the_cluster_lifted_off_and_frozen_eV": 6.78, "binding_of_that_frozen_cluster_to_the_slab_eV": 0.88, "distance_to_its_periodic_image_ang": 8.8, "atoms_from_its_middle_ang": ["Cu -2.03 0.22 -0.21", "Cu -0.02 0.67 0.86", "Cu 0.02 -0.72 -0.87", "Cu 2.03 -0.18 0.21"], "nearest_slab_atoms_ang": ["O 0.01 -1.74 -2.67", "F 4.12 -0.71 -1.73", "O 1.16 0.59 -3.33", "Si 1.03 -0.97 -3.70", "Si -1.30 -2.71 -2.73", "F -1.45 -3.36 -1.32", "O -3.72 1.43 -2.69", "F 0.36 2.56 -1.79", "F -5.20 -0.13 -1.29"]}}, "states_in_HSE06+D3(BJ)": {"flat": {"moment_of_the_cell_muB": 0.0, "highest_filled_and_lowest_empty_level_on_the_mesh_from_the_vacuum_eV": [-4.69, -2.64]}, "heaped": {"moment_of_the_cell_muB": 0.0, "highest_filled_and_lowest_empty_level_on_the_mesh_from_the_vacuum_eV": [-4.64, -2.58]}, "clean slab": {"band_edges_from_the_vacuum_on_a_2x2_mesh_through_Gamma_eV": [-10.29, -2.06]}, "D3's_part_of_heaped_less_flat_which_can_jump_with_coordination_eV": 0.01}, "lone_adatom": {"binding_against_the_free_atom_eV": {"r²SCAN+rVV10": 0.23, "PBEsol": 0.08, "rev-vdW-DF2": 0.14, "HSE06+D3(BJ)": 0.22}, "in_r²SCAN+rVV10": {"each_atom's_nearest_in_the_slab_ang": ["O 3.00, O 3.19, O 3.27, O 3.28, F 3.31"], "heights_over_the_clean_slab's_highest_atom_but_H_ang": [0.54], "largest_move_of_a_slab_atom_but_H_ang": 0.03, "bader_charge_e": 0.08, "atoms'_Hirshfeld_moments_muB": [0.8], "moment_of_the_cell_muB": 1.0, "highest_filled_and_lowest_empty_level_on_the_mesh_from_the_vacuum_eV": [-5.29, -3.85]}}, "free_atom's_unpaired_electrons": {"r²SCAN+rVV10": 1.0, "PBEsol": 1.0, "rev-vdW-DF2": 1.0, "HSE06+D3(BJ)": 1.0}, "bulk_metal_cohesive_energy_eV": {"r²SCAN+rVV10": 4.14, "PBEsol": 4.08, "rev-vdW-DF2": 3.6}, "clean_slab_in_r²SCAN+rVV10": {"band_edges_from_the_vacuum_on_a_2x2_mesh_through_Gamma_eV": [-9.39, -2.32]}, "other_runs": "Those of the lone adatom, the clean slab and the other references are in this pair's record of two atoms, and each smaller cluster's in its own.", "run_times": ["relaxations with a learned potential, and not DFT, 5 runs (108 atoms): 1 to 22 s each on one shared H100.", "search for a cluster's structures on the learned potential PET-MAD-S v1.6.0 (108 atoms): 459 s on 8 vCPUs (AMD EPYC).", "search for a cluster's structures on the learned potential PET-OMat-S v1.0.0 (108 atoms): 654 s on 8 vCPUs (AMD EPYC).", "r²SCAN+rVV10 points of a first look at a cluster, in the DFT code, 7 runs (108 atoms): 91 to 191 s each on 8 vCPUs (AMD EPYC, Intel Xeon).", "r²SCAN+rVV10 points of a first look at a cluster (first steps chosen on PET-MAD-S v1.6.0, corrected to them), in the DFT code, 5 runs (108 atoms): 97 to 355 s each on 8 vCPUs (AMD EPYC, Intel Xeon).", "r²SCAN+rVV10 points of a first look at a cluster (first steps chosen on PET-OMat-S v1.0.0, corrected to them), in the DFT code, 4 runs (108 atoms): 105 to 192 s each on 8 vCPUs (AMD EPYC).", "r²SCAN+rVV10 points that relax a cluster, in the DFT code, 5 runs (108 atoms): 98 to 183 s each on 8 vCPUs (AMD EPYC, Intel Xeon).", "r²SCAN+rVV10 points that relax a cluster (first steps chosen on PET-OMat-S v1.0.0, corrected to them), in the DFT code (108 atoms): 248 s on 8 vCPUs (Intel Xeon).", "r²SCAN+rVV10 points that relax a cluster (first steps chosen on PET-MAD-S v1.6.0, corrected to them), in the DFT code, 2 runs (108 atoms): 126 to 158 s each on 8 vCPUs (Intel Xeon).", "r²SCAN+rVV10 points that relax a cluster, with the search for lower states, in the DFT code (108 atoms): 359 s on 16 vCPUs (Intel Xeon).", "r²SCAN+rVV10 points that relax a cluster, with the search for lower states (first steps chosen on PET-OMat-S v1.0.0, corrected to them), in the DFT code (108 atoms): 511 s on 16 vCPUs (Intel Xeon).", "r²SCAN+rVV10 points that relax a cluster, with the search for lower states (first steps chosen on PET-MAD-S v1.6.0, corrected to them), in the DFT code, 2 runs (108 atoms): 271 to 328 s each on 16 vCPUs (AMD EPYC, Intel Xeon).", "PBEsol points that relax a cluster, with the search for lower states (first steps chosen on PET-OMat-S v1.0.0, corrected to them), in the DFT code (108 atoms): 98 s on 16 vCPUs (AMD EPYC).", "rev-vdW-DF2 points that relax a cluster, with the search for lower states (first steps chosen on PET-OMat-S v1.0.0, corrected to them), in the DFT code (108 atoms): 219 s on 16 vCPUs (AMD EPYC).", "HSE06+D3(BJ) single point of a cluster on its slab, with the search for lower states, in the DFT code, 2 runs (108 atoms): 46 to 50 s each on one H200.", "r²SCAN+rVV10 single points of a cluster lifted off its slab, with the search for lower states, in the DFT code, 2 runs (4 atoms): 49 to 62 s each on 8 vCPUs (AMD EPYC).", "PBEsol points that relax a cluster, with the search for lower states (first steps chosen on PET-MAD-S v1.6.0, corrected to them), in the DFT code (108 atoms): 124 s on 16 vCPUs (Intel Xeon).", "rev-vdW-DF2 points that relax a cluster, with the search for lower states (first steps chosen on PET-MAD-S v1.6.0, corrected to them), in the DFT code (108 atoms): 104 s on 16 vCPUs (AMD EPYC)."]}